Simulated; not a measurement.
{"material": "P-6m2 LiPd(10-10) on F-43m TaRuSb(110)", "family": "metals on semiconductors and insulators", "design": {"substrate": "TaRuSb", "film": "LiPd", "fit": 1}, "method": "One abrupt interface between two stoichiometric slabs in vacuum, at 0 K, with the film strained to the substrate. Indices are on the axes of each space group's standard setting. Each crystal was relaxed beforehand in r²SCAN+rVV10 in VASP. The learned potential PET-MAD ranked its faces and endings, and with D3 chose the arrangement, and but for magnetic metals and some other magnets set the film's thinning and inner displacements and each slab's far face, which DFT holds as they are. r²SCAN+rVV10 in our DFT code (PAW, 480 eV, dipole correction) relaxed up to 6 Å on each side of the interface, and the same atoms of each slab alone, for up to three pairs of endings. The values are those of the pair with the highest work of separation less the cost of its two cuts, which is the potential's. Band edges are those of the unstrained bulk crystals in HSE06, plus any spin–orbit shift from r²SCAN in VASP, lined up by the atoms' potentials in each slab's middle, and followed to the interface along any field there.", "check_against_measurements": {"summary": "The barriers were compared with published measurements on 249 pairs, whatever face was measured and with a pair's two barriers related by its measured gap, and were 0.45 eV off for electrons and 0.53 for holes (root mean square), with the largest misses on wide gaps. Their differences between two substrates under one metal beat predicting none, though for electrons only narrowly without the gaps of over 5 eV, but those between two metals on one substrate didn't: they were 0.44 eV off against 0.38, though 70% of those measured at 0.2 eV or more had the right sign. The works were compared with those of 62 pairs, mostly from liquid drops on ceramics or glass and then raised by 28% (the median by which the solid metals' calculated surface energies exceed their liquids' measured surface tensions), and were 0.76 J/m² too high on average, most of all on nitrides, SiC and diamond, and their differences were worse than predicting none (1.04 against 0.54 J/m²). The dipole is unchecked. Where two metals' barriers were calculated to differ by 0.65 eV or more, the measured difference was typically a third of that, so a ranking of metals is the calculation's, and may not hold in real contacts. The 25 electron barriers that were calculated at 0.6 eV or less, with 1.5 eV or more for holes, were 0.5 eV too low on average. About a fifth of the library was added after this comparison: most of its magnets, ordered alloys and semimetals, every crystal of over 24 atoms, and those with Pr, Nd or a noble gas. Eleven electron barriers with those metals, seven of them Cr's, were then 0.77 eV off, or 0.43 without Cr on BN, which was 2.2 eV too low. Three more were stopped unfinished.", "properties": {"electron barrier": {"bar": "missed, with an error in a change of substrate of 0.63 eV, against a bar of 0.40 and 1.31 for predicting no change", "least_change_taken_as_resolved": "0.65 eV"}, "hole barrier": {"bar": "missed, with an error in a change of substrate of 0.80 eV, against a bar of 0.40 and 1.71 for predicting no change", "least_change_taken_as_resolved": "0.8 eV"}}, "failed": {"a barrier's change between two metals on one substrate": "an error of 0.44 eV, against a bar of 0.40 and 0.38 for predicting no change", "work of separation": "an error in a change of 1.04 J/m², against a bar of 0.45 and 0.54 for predicting no change"}}, "known_limit": "Against measurements of liquid metals on crystals with a gap, this method's works of separation did worse than predicting no change. They are those of ideal, clean faces, and can be many times the measured ones, above all on diamond, SiC and nitrides. Our DFT code often warns that a k-mesh, which is shifted off Γ, lacks the crystal's symmetry. For 107 bulk crystals with that warning, the HSE06 gaps were within 0.1 eV of VASP's. Its effect on the slabs is untested.", "warnings": ["Nothing tests whether the two crystals would react, or whether this interface could be grown. Other faces, endings or oxygen contents can give very different values."], "caution": "Some of these results are doubtful; see the notes after them.", "substrate": {"formula": "TaRuSb", "space_group": "F-43m", "lattice_lengths_A": [6.141, 6.141, 6.141], "face": "(110)", "cells_in_the_ending": 1, "outer_planes_before_relaxing": "TaRuSb, TaRuSb at 2.2 Å", "hse06_gap_eV": 1.25, "r2scan_rvv10_gap_without_spin_orbit_coupling_eV": 0.86, "spin_orbit_coupling_included": true, "bare_ionisation_energy_eV": 4.77, "bare_electron_affinity_eV": 3.52}, "film": {"formula": "LiPd", "space_group": "P-6m2", "lattice_lengths_A": [2.76, 2.76, 4.127], "face": "(10-10)", "cells_in_the_ending": 1, "outer_planes_before_relaxing": "Pd, Li at 0.8 Å, Pd at 2.4 Å", "note": "The lattice lengths are the unstrained crystal's, and the bare levels the strained film's.", "bare_work_function_eV": 4.43}, "fit": "9 cells of LiPd(10-10) on 4 of TaRuSb(110), with [1-21-6] along [1-10], in 106.6 Å² and 222 atoms; the film is strained by +4.9% and −0.8% in the plane and −2.4% along its normal", "values": {"electron_barrier_eV": 0.76, "hole_barrier_eV": 0.49, "work_of_separation_J_per_m2": 2.98, "shortest_distance_across_A": 2.51, "interface_dipole_eV": 0.15}, "standard_errors": {}, "definitions": {"electron_barrier_eV": "The substrate's conduction edge less the Fermi level.", "hole_barrier_eV": "The Fermi level less the substrate's valence edge.", "work_of_separation_J_per_m2": "The energy to part the interface into two relaxed slabs, with the film still strained.", "shortest_distance_across_A": "The shortest distance between an atom of the substrate and one of the film.", "interface_dipole_eV": "How far joining raises the film's levels against the substrate's, from where a common vacuum level puts them."}, "search": ["the learned potential PET-MAD, with D3's dispersion, relaxed 32 placings, and has a work of separation of 3.26 J/m² for this one", "TaRuSb ends, before relaxing and in one cell of its face, in TaRuSb, TaRuSb at 2.2 Å", "LiPd ends, before relaxing and in one cell of its face, in Pd, Li at 0.8 Å, Pd at 2.4 Å"], "other_endings": [], "bonding": "shortest distance across 2.51 Å (Pd–Ta, the film's atom first); contacts within 1.17 times their covalent radii and 0.7 Å of both atoms' shortest: Pd–Ta 8.4 per nm² at 2.51–3.22 Å, Pd–Sb 8.4 per nm² at 2.54–3.13 Å, Pd–Ru 6.6 per nm² at 2.64–2.95 Å, Li–Sb 5.6 per nm² at 2.71–3.06 Å, Li–Ru 5.6 per nm² at 2.78–3.12 Å, Li–Ta 7.5 per nm² at 2.89–3.41 Å", "structure": {"cell_A": [[8.684, 0.0, 0.0], [0.0, 12.281, 0.0], [0.0, 0.0, 48.0]], "symbols": "Ta Ru Sb Ta Ru Sb Ta Ru Sb Ta Ru Sb Ta Ru Sb Ta Ru Sb Ta Ru Sb Ta Ru Sb Ta Ru Sb Ta Ru Sb Ta Ru Sb Ta Ru Sb Ta Ru Sb Ta Ru Sb Ta Ru Sb Ta Ru Sb Ta Ru Sb Ta Ru Sb Ta Ru Sb Ta Ru Sb Ta Ru Sb Ta Ru Sb Ta Ru Sb Ta Ru Sb Ta Ru Sb Ta Ru Sb Ta Ru Sb Ta Ru Sb Ta Ru Sb Ta Ru Sb Ta Ru Sb Ta Ru Sb Ta Ru Sb Ta Ru Sb Ta Ru Sb Ta Ru Sb Ta Ru Sb Ta Ru Sb Ta Ru Sb Ta Ru Sb Ta Ru Sb Ta Ru Sb Ta Ru Sb Ta Ru Sb Li Pd Li Pd Li Pd Li Pd Li Pd Li Pd Li Pd Li Pd Li Pd Li Pd Li Pd Li Pd Li Pd Li Pd Li Pd Li Pd Li Pd Li Pd Li Pd Li Pd Li Pd Li Pd Li Pd Li Pd Li Pd Li Pd Li Pd Li Pd Li Pd Li Pd Li Pd Li Pd Li Pd Li Pd Li Pd Li Pd Li Pd Li Pd Li Pd Li Pd Li Pd Li Pd Li Pd Li Pd Li Pd", "substrate_atoms": 132, "positions_from_the_learned_potential_A": [[0.0, 12.28, 7.3], [2.18, 4.65, 7.3], [0.0, 2.97, 6.99], [2.17, 3.09, 9.27], [8.68, 1.5, 9.34], [2.17, 0.02, 9.39], [0.0, 12.27, 11.53], [2.17, 4.61, 11.52], [0.0, 3.07, 11.48], [2.17, 3.07, 13.67], [0.0, 1.54, 13.67], [2.17, 0.0, 13.67], [0.0, 0.0, 15.84], [2.17, 4.61, 15.84], [0.0, 3.07, 15.84], [2.17, 3.07, 18.01], [0.0, 1.54, 18.01], [2.17, 0.0, 18.01], [0.0, 0.0, 20.18], [2.17, 4.61, 20.18], [0.0, 3.07, 20.18], [2.17, 3.07, 22.35], [0.0, 1.54, 22.35], [2.17, 0.0, 22.35], [0.0, 12.28, 24.5], [2.17, 4.61, 24.51], [8.68, 3.08, 24.5], [2.18, 3.09, 26.67], [0.02, 1.54, 26.64], [2.16, 12.28, 26.63], [0.05, 12.23, 28.77], [2.23, 4.74, 28.8], [0.04, 3.1, 28.78], [0.0, 6.14, 7.3], [2.18, 10.79, 7.3], [0.0, 9.11, 6.99], [2.17, 9.23, 9.27], [8.68, 7.64, 9.34], [2.17, 6.16, 9.39], [0.0, 6.13, 11.53], [2.17, 10.75, 11.52], [0.0, 9.21, 11.48], [2.17, 9.21, 13.67], [0.0, 7.68, 13.67], [2.17, 6.14, 13.67], [0.0, 6.14, 15.84], [2.17, 10.75, 15.84], [0.0, 9.21, 15.84], [2.17, 9.21, 18.01], [0.0, 7.68, 18.01], [2.17, 6.14, 18.01], [0.0, 6.14, 20.18], [2.17, 10.75, 20.18], [0.0, 9.21, 20.18], [2.17, 9.21, 22.35], [0.0, 7.68, 22.35], [2.17, 6.14, 22.35], [8.68, 6.14, 24.51], [2.17, 10.73, 24.49], [8.68, 9.21, 24.52], [2.16, 9.2, 26.69], [8.66, 7.66, 26.67], [2.16, 6.17, 26.66], [8.61, 6.09, 28.86], [2.11, 10.71, 28.73], [0.0, 9.04, 28.94], [4.34, 12.28, 7.3], [6.52, 4.65, 7.3], [4.34, 2.97, 6.99], [6.51, 3.09, 9.27], [4.34, 1.5, 9.34], [6.51, 0.02, 9.39], [4.34, 12.27, 11.53], [6.51, 4.61, 11.52], [4.34, 3.07, 11.48], [6.51, 3.07, 13.67], [4.34, 1.54, 13.67], [6.51, 0.0, 13.67], [4.34, 0.0, 15.84], [6.51, 4.61, 15.84], [4.34, 3.07, 15.84], [6.51, 3.07, 18.01], [4.34, 1.54, 18.01], [6.51, 0.0, 18.01], [4.34, 0.0, 20.18], [6.51, 4.61, 20.18], [4.34, 3.07, 20.18], [6.51, 3.07, 22.35], [4.34, 1.54, 22.35], [6.51, 0.0, 22.35], [4.34, 12.27, 24.5], [6.51, 4.61, 24.5], [4.34, 3.08, 24.51], [6.5, 3.06, 26.68], [4.33, 1.49, 26.63], [6.53, 0.01, 26.65], [4.32, 12.09, 28.72], [6.48, 4.56, 28.75], [4.23, 2.93, 28.81], [4.34, 6.14, 7.3], [6.52, 10.79, 7.3], [4.34, 9.11, 6.99], [6.51, 9.23, 9.27], [4.34, 7.64, 9.34], [6.51, 6.16, 9.39], [4.34, 6.13, 11.53], [6.51, 10.75, 11.52], [4.34, 9.21, 11.48], [6.51, 9.21, 13.67], [4.34, 7.68, 13.67], [6.51, 6.14, 13.67], [4.34, 6.14, 15.84], [6.51, 10.75, 15.84], [4.34, 9.21, 15.84], [6.51, 9.21, 18.01], [4.34, 7.68, 18.01], [6.51, 6.14, 18.01], [4.34, 6.14, 20.18], [6.51, 10.75, 20.18], [4.34, 9.21, 20.18], [6.51, 9.21, 22.35], [4.34, 7.68, 22.35], [6.51, 6.14, 22.35], [4.34, 6.15, 24.52], [6.52, 10.74, 24.51], [4.35, 9.21, 24.52], [6.52, 9.22, 26.7], [4.36, 7.67, 26.67], [6.51, 6.13, 26.66], [4.37, 6.11, 28.82], [6.53, 10.8, 28.8], [4.42, 9.05, 28.97], [8.47, 6.95, 41.01], [1.23, 4.9, 40.15], [7.99, 5.58, 38.57], [1.72, 6.26, 37.85], [8.47, 6.94, 36.21], [1.23, 4.91, 35.53], [7.99, 5.57, 33.76], [1.72, 6.35, 33.25], [7.48, 4.11, 31.35], [1.02, 5.02, 31.12], [0.75, 9.68, 41.01], [2.2, 7.63, 40.15], [0.27, 8.31, 38.57], [2.68, 8.99, 37.85], [0.75, 9.67, 36.21], [2.19, 7.63, 35.57], [0.25, 8.31, 33.97], [2.63, 8.95, 33.24], [8.53, 7.26, 31.58], [2.2, 7.38, 30.23], [4.61, 8.31, 41.01], [6.06, 6.27, 40.15], [4.13, 6.95, 38.57], [6.54, 7.63, 37.85], [4.61, 8.3, 36.21], [6.07, 6.27, 35.57], [4.11, 6.96, 33.96], [6.5, 7.63, 33.23], [3.5, 5.56, 31.55], [6.18, 6.29, 30.83], [1.71, 0.13, 41.01], [3.16, 10.36, 40.15], [1.23, 11.04, 38.57], [3.65, 11.72, 37.85], [1.71, 0.12, 36.21], [3.16, 10.35, 35.52], [1.25, 11.02, 33.85], [3.63, 11.78, 33.25], [0.82, 9.72, 31.45], [3.28, 10.32, 31.06], [5.57, 11.04, 41.01], [7.02, 9.0, 40.15], [5.09, 9.67, 38.57], [7.51, 10.36, 37.85], [5.57, 11.03, 36.21], [6.99, 8.97, 35.57], [5.06, 9.7, 33.75], [7.52, 10.26, 33.3], [4.44, 8.07, 31.56], [6.81, 9.04, 30.9], [2.68, 2.86, 41.01], [4.13, 0.81, 40.15], [2.2, 1.49, 38.57], [4.61, 2.17, 37.85], [2.68, 2.85, 36.21], [4.13, 0.8, 35.55], [2.2, 1.51, 33.77], [4.57, 2.22, 33.28], [1.75, 0.01, 31.35], [4.08, 0.95, 30.95], [6.54, 1.49, 41.01], [7.99, 11.73, 40.15], [6.06, 0.12, 38.57], [8.47, 0.8, 37.85], [6.54, 1.48, 36.21], [7.97, 11.69, 35.57], [6.09, 0.18, 33.69], [8.52, 0.74, 33.34], [5.5, 11.14, 31.42], [7.82, 11.72, 31.12], [3.64, 5.58, 41.01], [5.09, 3.54, 40.15], [3.16, 4.22, 38.57], [5.58, 4.9, 37.85], [3.64, 5.58, 36.21], [5.1, 3.56, 35.55], [3.11, 4.21, 33.84], [5.55, 5.0, 33.28], [2.51, 2.95, 31.19], [5.1, 3.67, 31.08], [7.5, 4.22, 41.01], [0.27, 2.17, 40.15], [7.02, 2.85, 38.57], [0.75, 3.53, 37.85], [7.5, 4.21, 36.21], [0.27, 2.17, 35.56], [6.98, 2.8, 33.68], [0.7, 3.49, 33.26], [6.47, 1.56, 30.35], [0.19, 1.91, 31.01]], "relaxed_positions_A": [[0.0, 12.28, 7.3], [2.18, 4.65, 7.3], [0.0, 2.97, 6.99], [2.17, 3.09, 9.27], [8.68, 1.5, 9.34], [2.17, 0.02, 9.39], [0.0, 12.27, 11.53], [2.17, 4.61, 11.52], [0.0, 3.07, 11.48], [2.17, 3.07, 13.67], [0.0, 1.54, 13.67], [2.17, 0.0, 13.67], [0.0, 0.0, 15.84], [2.17, 4.61, 15.84], [0.0, 3.07, 15.84], [2.17, 3.07, 18.01], [0.0, 1.54, 18.01], [2.17, 0.0, 18.01], [0.0, 0.0, 20.18], [2.17, 4.61, 20.18], [0.0, 3.07, 20.18], [2.17, 3.07, 22.35], [0.0, 1.54, 22.35], [2.17, 0.0, 22.35], [-0.0, 12.28, 24.51], [2.18, 4.61, 24.52], [8.68, 3.08, 24.51], [2.18, 3.1, 26.7], [0.01, 1.55, 26.67], [2.16, 12.29, 26.65], [0.04, 12.22, 28.79], [2.22, 4.75, 28.83], [0.05, 3.12, 28.81], [0.0, 6.14, 7.3], [2.18, 10.79, 7.3], [0.0, 9.11, 6.99], [2.17, 9.23, 9.27], [8.68, 7.64, 9.34], [2.17, 6.16, 9.39], [0.0, 6.13, 11.53], [2.17, 10.75, 11.52], [0.0, 9.21, 11.48], [2.17, 9.21, 13.67], [0.0, 7.68, 13.67], [2.17, 6.14, 13.67], [0.0, 6.14, 15.84], [2.17, 10.75, 15.84], [0.0, 9.21, 15.84], [2.17, 9.21, 18.01], [0.0, 7.68, 18.01], [2.17, 6.14, 18.01], [0.0, 6.14, 20.18], [2.17, 10.75, 20.18], [0.0, 9.21, 20.18], [2.17, 9.21, 22.35], [0.0, 7.68, 22.35], [2.17, 6.14, 22.35], [8.68, 6.15, 24.52], [2.17, 10.74, 24.51], [8.68, 9.21, 24.52], [2.16, 9.23, 26.72], [8.66, 7.66, 26.68], [2.17, 6.18, 26.67], [8.63, 6.12, 28.86], [2.11, 10.73, 28.77], [-0.01, 9.04, 28.97], [4.34, 12.28, 7.3], [6.52, 4.65, 7.3], [4.34, 2.97, 6.99], [6.51, 3.09, 9.27], [4.34, 1.5, 9.34], [6.51, 0.02, 9.39], [4.34, 12.27, 11.53], [6.51, 4.61, 11.52], [4.34, 3.07, 11.48], [6.51, 3.07, 13.67], [4.34, 1.54, 13.67], [6.51, 0.0, 13.67], [4.34, 0.0, 15.84], [6.51, 4.61, 15.84], [4.34, 3.07, 15.84], [6.51, 3.07, 18.01], [4.34, 1.54, 18.01], [6.51, 0.0, 18.01], [4.34, 0.0, 20.18], [6.51, 4.61, 20.18], [4.34, 3.07, 20.18], [6.51, 3.07, 22.35], [4.34, 1.54, 22.35], [6.51, 0.0, 22.35], [4.34, 12.27, 24.51], [6.51, 4.61, 24.51], [4.34, 3.07, 24.51], [6.51, 3.07, 26.7], [4.34, 1.51, 26.66], [6.53, 0.02, 26.67], [4.32, 12.11, 28.74], [6.49, 4.57, 28.77], [4.25, 2.99, 28.82], [4.34, 6.14, 7.3], [6.52, 10.79, 7.3], [4.34, 9.11, 6.99], [6.51, 9.23, 9.27], [4.34, 7.64, 9.34], [6.51, 6.16, 9.39], [4.34, 6.13, 11.53], [6.51, 10.75, 11.52], [4.34, 9.21, 11.48], [6.51, 9.21, 13.67], [4.34, 7.68, 13.67], [6.51, 6.14, 13.67], [4.34, 6.14, 15.84], [6.51, 10.75, 15.84], [4.34, 9.21, 15.84], [6.51, 9.21, 18.01], [4.34, 7.68, 18.01], [6.51, 6.14, 18.01], [4.34, 6.14, 20.18], [6.51, 10.75, 20.18], [4.34, 9.21, 20.18], [6.51, 9.21, 22.35], [4.34, 7.68, 22.35], [6.51, 6.14, 22.35], [4.34, 6.15, 24.53], [6.51, 10.74, 24.52], [4.34, 9.21, 24.53], [6.52, 9.24, 26.73], [4.36, 7.68, 26.7], [6.51, 6.14, 26.67], [4.38, 6.13, 28.85], [6.54, 10.81, 28.83], [4.42, 9.06, 29.01], [8.45, 6.96, 41.08], [1.21, 4.91, 40.21], [7.97, 5.59, 38.63], [1.7, 6.27, 37.92], [8.45, 6.95, 36.28], [1.2, 4.93, 35.58], [7.97, 5.57, 33.79], [1.71, 6.35, 33.27], [7.45, 4.1, 31.34], [0.99, 4.97, 31.15], [0.73, 9.69, 41.08], [2.18, 7.64, 40.21], [0.25, 8.32, 38.63], [2.66, 9.0, 37.92], [0.73, 9.68, 36.28], [2.17, 7.63, 35.62], [0.24, 8.32, 34.0], [2.63, 8.96, 33.29], [8.55, 7.25, 31.59], [2.18, 7.35, 30.23], [4.59, 8.32, 41.08], [6.04, 6.28, 40.21], [4.11, 6.96, 38.63], [6.52, 7.64, 37.92], [4.59, 8.31, 36.28], [6.04, 6.27, 35.62], [4.1, 6.96, 34.0], [6.49, 7.64, 33.3], [3.49, 5.52, 31.54], [6.17, 6.28, 30.93], [1.69, 0.14, 41.08], [3.14, 10.37, 40.21], [1.21, 11.05, 38.63], [3.63, 11.73, 37.92], [1.69, 0.13, 36.28], [3.15, 10.37, 35.58], [1.24, 11.04, 33.86], [3.63, 11.81, 33.29], [0.85, 9.73, 31.45], [3.34, 10.33, 31.11], [5.55, 11.05, 41.08], [7.0, 9.01, 40.21], [5.07, 9.68, 38.63], [7.49, 10.37, 37.92], [5.55, 11.04, 36.28], [6.98, 8.99, 35.62], [5.05, 9.71, 33.78], [7.5, 10.28, 33.32], [4.42, 8.05, 31.58], [6.82, 9.01, 30.95], [2.66, 2.87, 41.08], [4.11, 0.82, 40.21], [2.18, 1.5, 38.63], [4.59, 2.18, 37.92], [2.66, 2.86, 36.28], [4.11, 0.81, 35.62], [2.17, 1.5, 33.83], [4.52, 2.22, 33.36], [1.79, 0.05, 31.33], [4.15, 0.95, 30.98], [6.52, 1.5, 41.08], [7.97, 11.74, 40.21], [6.04, 0.13, 38.63], [8.45, 0.81, 37.92], [6.52, 1.49, 36.28], [7.96, 11.69, 35.63], [6.07, 0.17, 33.76], [8.49, 0.77, 33.39], [5.57, 11.16, 31.44], [7.91, 11.74, 31.16], [3.62, 5.59, 41.08], [5.07, 3.55, 40.21], [3.14, 4.23, 38.63], [5.56, 4.91, 37.92], [3.62, 5.59, 36.28], [5.08, 3.58, 35.6], [3.09, 4.22, 33.86], [5.53, 5.0, 33.31], [2.52, 2.91, 31.19], [5.09, 3.61, 31.14], [7.48, 4.23, 41.08], [0.25, 2.18, 40.21], [7.0, 2.86, 38.63], [0.73, 3.54, 37.92], [7.48, 4.22, 36.28], [0.23, 2.17, 35.63], [6.94, 2.82, 33.7], [0.68, 3.47, 33.32], [6.51, 1.56, 30.2], [0.19, 1.94, 31.05]], "largest_force_eV_per_A": 0.029}, "notes_on_the_results": {"warnings": ["Alone, the slab of TaRuSb has states deep in its gap, as a face that isn't fully reconstructed does. Its bare levels, the dipole and the work may therefore be far from a real surface's.", "The joined cell has rearranged, moving an atom of Li in LiPd by 1.4 Å, and another search could end elsewhere."]}, "run_times": ["structure search with the learned potential PET-MAD and D3 (222 atoms): 254 s on 16 vCPUs (AMD EPYC).", "r²SCAN+rVV10 potentials and edges of a bulk crystal in our DFT code (3 atoms): 5 s on 16 vCPUs (AMD EPYC).", "HSE06 band edges of a bulk crystal in our DFT code (3 atoms): 8 s on 16 vCPUs (AMD EPYC).", "r²SCAN+rVV10 relaxation of a slab in our DFT code, 3 runs (90 to 222 atoms): 56 to 1,214 s each on 16 vCPUs (AMD EPYC, Intel Xeon).", "r²SCAN+rVV10 single point of a slab in our DFT code (222 atoms): 584 s on 60 vCPUs (AMD EPYC).", "r²SCAN+rVV10 single point of a slab in our DFT code, 2 runs (90 to 132 atoms): 79 to 113 s each on 16 vCPUs (AMD EPYC)."]}